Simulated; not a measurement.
{"material": "P6₃mc Ru₇B₃(11-20) on F-43m BAs(110)", "family": "metals on semiconductors and insulators", "design": {"substrate": "BAs", "film": "Ru7B3", "fit": 1}, "method": "One abrupt interface between two stoichiometric slabs in vacuum, at 0 K, with the film strained to the substrate. Indices are on the axes of each space group's standard setting. Each crystal was relaxed beforehand in r²SCAN+rVV10 in VASP. The learned potential PET-MAD ranked its faces and endings, and with D3 chose the arrangement, and but for magnetic metals and some other magnets set the film's thinning and inner displacements and each slab's far face, which DFT holds as they are. r²SCAN+rVV10 in our DFT code (PAW, 480 eV, dipole correction) relaxed up to 6 Å on each side of the interface, and the same atoms of each slab alone, for up to three pairs of endings. The values are those of the pair with the highest work of separation less the cost of its two cuts, which is the potential's less what the bare slabs gain in DFT. Band edges are those of the unstrained bulk crystals in HSE06, plus any spin–orbit shift from r²SCAN in VASP, lined up by the atoms' potentials in each slab's middle, and followed to the interface along any field there.", "check_against_measurements": {"summary": "The barriers were compared with published measurements on 249 pairs, whatever face was measured and with a pair's two barriers related by its measured gap, and were 0.45 eV off for electrons and 0.53 for holes (root mean square), with the largest misses on wide gaps. Their differences between two substrates under one metal beat predicting none, though for electrons only narrowly without the gaps of over 5 eV, but those between two metals on one substrate didn't: they were 0.44 eV off against 0.38, though 70% of those measured at 0.2 eV or more had the right sign. The works were compared with those of 62 pairs, mostly from liquid drops on ceramics or glass and then raised by 28% (the median by which the solid metals' calculated surface energies exceed their liquids' measured surface tensions), and were 0.76 J/m² too high on average, most of all on nitrides, SiC and diamond, and their differences were worse than predicting none (1.04 against 0.54 J/m²). The dipole is unchecked. Where two metals' barriers were calculated to differ by 0.65 eV or more, the measured difference was typically a third of that, so a ranking of metals is the calculation's, and may not hold in real contacts. The 25 electron barriers that were calculated at 0.6 eV or less, with 1.5 eV or more for holes, were 0.5 eV too low on average. About a fifth of the library was added after this comparison: most of its magnets, ordered alloys and semimetals, every crystal of over 24 atoms, and those with Pr, Nd or a noble gas. Eleven electron barriers with those metals, seven of them Cr's, were then 0.77 eV off, or 0.43 without Cr on BN, which was 2.2 eV too low. Three more were stopped unfinished.", "properties": {"electron barrier": {"bar": "missed, with an error in a change of substrate of 0.63 eV, against a bar of 0.40 and 1.31 for predicting no change", "least_change_taken_as_resolved": "0.65 eV"}, "hole barrier": {"bar": "missed, with an error in a change of substrate of 0.80 eV, against a bar of 0.40 and 1.71 for predicting no change", "least_change_taken_as_resolved": "0.8 eV"}}, "failed": {"a barrier's change between two metals on one substrate": "an error of 0.44 eV, against a bar of 0.40 and 0.38 for predicting no change", "work of separation": "an error in a change of 1.04 J/m², against a bar of 0.45 and 0.54 for predicting no change"}}, "known_limit": "Against measurements of liquid metals on crystals with a gap, this method's works of separation did worse than predicting no change. They are those of ideal, clean faces, and can be many times the measured ones, above all on diamond, SiC and nitrides. Our DFT code often warns that a k-mesh, which is shifted off Γ, lacks the crystal's symmetry. For 107 bulk crystals with that warning, the HSE06 gaps were within 0.1 eV of VASP's. Its effect on the slabs is untested.", "warnings": ["Nothing tests how far the two crystals would react in time, or whether this interface could be grown. Other faces, endings or oxygen contents can give very different values."], "caution": "Some of these results are doubtful; see the notes after them.", "substrate": {"formula": "BAs", "space_group": "F-43m", "lattice_lengths_A": [4.78, 4.78, 4.78], "face": "(110)", "cells_in_the_ending": 1, "outer_planes_before_relaxing": "BAs, BAs at 1.7 Å", "on_the_relaxed_bare_face": "each element's outermost atom lies at a depth of 0.0 Å for As and 0.5 Å for B", "hse06_gap_eV": 1.75, "r2scan_rvv10_gap_without_spin_orbit_coupling_eV": 1.34, "spin_orbit_coupling_included": true, "bare_ionisation_energy_eV": 5.45, "bare_electron_affinity_eV": 3.69}, "film": {"formula": "Ru7B3", "space_group": "P6_3mc", "lattice_lengths_A": [7.454, 7.454, 4.7], "face": "(11-20)", "cells_in_the_ending": 1, "outer_planes_before_relaxing": "Ru₆B₂, Ru₄B₂ at 1.4 Å, Ru₄B₂ at 2.3 Å", "on_the_relaxed_bare_face": "each element's outermost atom lies at a depth of 0.0 Å for Ru and 0.1 Å for B", "note": "The lattice lengths are the unstrained crystal's, and the bare levels the strained film's.", "bare_work_function_eV": 4.72}, "fit": "1 cell of Ru₇B₃(11-20) on 4 of BAs(110), with [0001] along [001], in 64.6 Å² and 192 atoms; the film is strained by +4.7% and +1.7% in the plane and −2.5% along its normal", "values": {"electron_barrier_eV": 1.29, "hole_barrier_eV": 0.46, "work_of_separation_J_per_m2": 3.05, "shortest_distance_across_A": 2.07, "interface_dipole_eV": -0.27}, "standard_errors": {}, "definitions": {"electron_barrier_eV": "The substrate's conduction edge less the Fermi level.", "hole_barrier_eV": "The Fermi level less the substrate's valence edge.", "work_of_separation_J_per_m2": "The energy to part the interface into two relaxed slabs, with the film still strained.", "shortest_distance_across_A": "The shortest distance between an atom of the substrate and one of the film.", "interface_dipole_eV": "How far joining raises the film's levels against the substrate's, from where a common vacuum level puts them."}, "search": ["the learned potential PET-MAD, with D3's dispersion, relaxed 48 placings of 3 pairs of endings, and has a work of separation of 3.23 J/m² for this one", "BAs ends, before relaxing and in one cell of its face, in BAs, BAs at 1.7 Å", "Ru₇B₃ ends, before relaxing and in one cell of its face, in Ru₆B₂, Ru₄B₂ at 1.4 Å, Ru₄B₂ at 2.3 Å"], "other_endings": ["in the same DFT with Ru₇B₃ ending in Ru₄B₂, Ru₄B₂ at 0.9 Å, Ru₆B₂ at 2.4 Å, which ranks 0.38 J/m² behind: electron barrier 1.22 eV, hole barrier 0.53 eV, dipole +0.07 eV and work of separation 2.68 J/m², with a bare work function of 4.98 eV for Ru₇B₃ and B–B nearest across (its joined cell's furthest atom, of B, moved 0.59 Å; less sure, for states deep in a bare slab's gap)", "in the same DFT with Ru₇B₃ ending in Ru₃B, Ru₄B₂ at 1.4 Å, Ru₄B₂ at 2.3 Å (the cut goes through a plane of Ru₆B₂, and leaves it partly filled, with Ru₃B), which ranks 0.49 J/m² behind: electron barrier 1.12 eV, hole barrier 0.64 eV, dipole −0.21 eV and work of separation 2.79 J/m², with a bare work function of 4.59 eV for Ru₇B₃ and Ru–B nearest across (its joined cell's furthest atom, of As, moved 0.98 Å; less sure, for states deep in a bare slab's gap)"], "bonding": "shortest distance across 2.07 Å (Ru–B, the film's atom first); contacts within 1.17 times their covalent radii and 0.7 Å of both atoms' shortest: Ru–B 15.5 per nm² at 2.07–2.37 Å, Ru–As 15.5 per nm² at 2.34–2.59 Å", "structure": {"cell_A": [[0.0, 4.78, 0.0], [-13.521, 0.0, 0.0], [0.0, 0.0, 50.4]], "symbols": "B As B As B As B As B As B As B As B As B As B As B As B As B As B As B As B As B As B As B As B As B As B As B As B As B As B As B As B As B As B As B As B As B As B As B As B As B As B As B As B As B As B As B As B As B As B As B As B As B As B As B As B As B As B As B As B As Ru Ru Ru Ru B B B B Ru Ru Ru Ru Ru Ru Ru Ru Ru Ru B B Ru Ru Ru Ru B B B B Ru Ru Ru Ru Ru Ru Ru Ru Ru Ru B B Ru Ru Ru Ru B B B B Ru Ru Ru Ru Ru Ru Ru Ru Ru Ru B B Ru Ru Ru Ru B B B B Ru Ru Ru Ru Ru Ru Ru Ru Ru Ru B B", "substrate_atoms": 112, "positions_from_the_learned_potential_A": [[-8.45, 2.12, 7.41], [-10.14, 1.12, 6.88], [-10.14, 4.78, 8.71], [-8.45, 3.61, 8.73], [-8.45, 2.38, 10.43], [-10.14, 1.19, 10.41], [-10.14, 0.0, 12.1], [-8.45, 3.59, 12.1], [-8.45, 2.39, 13.79], [-10.14, 1.2, 13.79], [-10.14, 0.0, 15.48], [-8.45, 3.59, 15.48], [-8.45, 2.39, 17.17], [-10.14, 1.2, 17.17], [-10.14, 4.78, 18.86], [-8.45, 3.59, 18.86], [-8.45, 2.39, 20.56], [-10.14, 1.2, 20.56], [-10.14, 0.0, 22.25], [-8.45, 3.59, 22.25], [-8.45, 2.39, 23.94], [-10.14, 1.2, 23.94], [-10.16, 0.0, 25.64], [-8.47, 3.61, 25.57], [-8.4, 2.38, 27.15], [-10.07, 1.17, 27.36], [-9.55, 0.15, 29.11], [-8.4, 3.26, 28.97], [-5.07, 2.12, 7.41], [-6.76, 1.12, 6.88], [-6.76, 4.78, 8.71], [-5.07, 3.61, 8.73], [-5.07, 2.38, 10.43], [-6.76, 1.19, 10.41], [-6.76, 0.0, 12.1], [-5.07, 3.59, 12.1], [-5.07, 2.39, 13.79], [-6.76, 1.2, 13.79], [-6.76, 0.0, 15.48], [-5.07, 3.59, 15.48], [-5.07, 2.39, 17.17], [-6.76, 1.2, 17.17], [-6.76, 4.78, 18.86], [-5.07, 3.59, 18.86], [-5.07, 2.39, 20.56], [-6.76, 1.2, 20.56], [-6.76, 0.0, 22.25], [-5.07, 3.59, 22.25], [-5.07, 2.39, 23.94], [-6.76, 1.2, 23.94], [-6.77, 4.75, 25.56], [-5.07, 3.63, 25.53], [-5.09, 2.38, 27.06], [-6.76, 1.18, 27.19], [-6.72, 0.71, 29.16], [-5.12, 3.14, 28.9], [-1.69, 2.12, 7.41], [-3.38, 1.12, 6.88], [-3.38, 4.78, 8.71], [-1.69, 3.61, 8.73], [-1.69, 2.38, 10.43], [-3.38, 1.19, 10.41], [-3.38, 0.0, 12.1], [-1.69, 3.59, 12.1], [-1.69, 2.39, 13.79], [-3.38, 1.2, 13.79], [-3.38, 0.0, 15.48], [-1.69, 3.59, 15.48], [-1.69, 2.39, 17.17], [-3.38, 1.2, 17.17], [-3.38, 4.78, 18.86], [-1.69, 3.59, 18.86], [-1.69, 2.39, 20.56], [-3.38, 1.2, 20.56], [-3.38, 0.0, 22.25], [-1.69, 3.59, 22.25], [-1.69, 2.39, 23.94], [-3.38, 1.2, 23.94], [-3.37, 4.75, 25.61], [-1.67, 3.57, 25.6], [-1.72, 2.35, 27.26], [-3.43, 1.2, 27.28], [-3.95, 0.66, 29.21], [-1.87, 3.71, 28.76], [-11.83, 2.12, 7.41], [-0.0, 1.12, 6.88], [-0.0, 4.78, 8.71], [-11.83, 3.61, 8.73], [-11.83, 2.38, 10.43], [-13.52, 1.19, 10.41], [0.0, 0.0, 12.1], [-11.83, 3.59, 12.1], [-11.83, 2.39, 13.79], [0.0, 1.2, 13.79], [0.0, 0.0, 15.48], [-11.83, 3.59, 15.48], [-11.83, 2.39, 17.17], [0.0, 1.2, 17.17], [0.0, 4.78, 18.86], [-11.83, 3.59, 18.86], [-11.83, 2.39, 20.56], [0.0, 1.2, 20.56], [0.0, 0.0, 22.25], [-11.83, 3.59, 22.25], [-11.83, 2.39, 23.94], [0.0, 1.2, 23.94], [-13.51, 0.0, 25.71], [-11.83, 3.56, 25.71], [-11.8, 2.37, 27.48], [-0.0, 1.19, 27.49], [-0.12, 0.1, 29.33], [-12.03, 3.49, 29.35], [-13.5, 0.55, 43.52], [-11.76, 2.94, 43.51], [-9.03, 3.87, 43.47], [-2.71, 1.47, 43.47], [-7.45, 2.46, 43.43], [-4.28, 0.05, 43.43], [-0.45, 2.65, 43.3], [-11.29, 0.26, 43.3], [-2.18, 3.88, 42.8], [-9.56, 1.5, 42.79], [-6.75, 0.64, 42.77], [-5.01, 3.03, 42.77], [-1.2, 1.35, 41.39], [-10.54, 3.74, 41.39], [-7.43, 2.98, 41.42], [-4.32, 0.59, 41.42], [-12.06, 1.35, 41.48], [-13.2, 3.74, 41.48], [-8.47, 0.05, 41.51], [-3.27, 2.43, 41.52], [-6.7, 0.56, 40.14], [-5.04, 2.95, 40.14], [-2.18, 3.73, 40.14], [-9.56, 1.34, 40.14], [-0.38, 2.52, 39.86], [-11.36, 0.13, 39.86], [-7.13, 2.53, 39.38], [-4.61, 0.13, 39.38], [-8.94, 3.75, 39.18], [-2.8, 1.36, 39.19], [-13.44, 0.5, 39.17], [-11.83, 2.9, 39.16], [-8.09, 1.37, 37.84], [-3.62, 3.76, 37.84], [-0.75, 2.95, 37.84], [-11.0, 0.59, 37.84], [-5.34, 1.39, 37.84], [-6.41, 3.8, 37.84], [-1.69, 0.1, 37.84], [-10.04, 2.47, 37.84], [-13.45, 0.54, 36.5], [-11.82, 2.94, 36.51], [-8.94, 3.75, 36.5], [-2.81, 1.36, 36.5], [-7.12, 2.53, 36.28], [-4.6, 0.13, 36.28], [-0.37, 2.53, 35.77], [-11.37, 0.13, 35.77], [-2.18, 3.74, 35.55], [-9.57, 1.36, 35.55], [-6.69, 0.53, 35.54], [-5.05, 2.94, 35.54], [-1.35, 1.36, 34.25], [-10.44, 3.75, 34.24], [-7.45, 2.94, 34.22], [-4.23, 0.56, 34.23], [-12.11, 1.36, 34.16], [-13.2, 3.75, 34.17], [-8.45, 0.03, 34.26], [-3.31, 2.47, 34.22], [-6.67, 0.54, 32.89], [-5.05, 2.99, 32.87], [-2.18, 3.75, 32.92], [-9.57, 1.34, 32.96], [-0.36, 2.38, 32.69], [-11.36, 0.08, 32.65], [-7.1, 2.52, 32.18], [-4.59, 0.17, 32.19], [-8.91, 3.78, 32.03], [-2.79, 1.42, 31.97], [-13.35, 0.6, 31.63], [-11.82, 2.94, 31.79], [-8.15, 1.44, 30.57], [-3.55, 3.93, 30.51], [-0.69, 3.03, 30.69], [-10.83, 0.56, 30.66], [-5.29, 1.41, 30.54], [-6.64, 3.88, 30.5], [-1.69, 0.03, 30.99], [-9.98, 2.36, 31.05]], "relaxed_positions_A": [[-8.45, 2.12, 7.41], [-10.14, 1.12, 6.88], [-10.14, 4.78, 8.71], [-8.45, 3.61, 8.73], [-8.45, 2.38, 10.43], [-10.14, 1.19, 10.41], [-10.14, 0.0, 12.1], [-8.45, 3.59, 12.1], [-8.45, 2.39, 13.79], [-10.14, 1.2, 13.79], [-10.14, 0.0, 15.48], [-8.45, 3.59, 15.48], [-8.45, 2.39, 17.17], [-10.14, 1.2, 17.17], [-10.14, 4.78, 18.86], [-8.45, 3.59, 18.86], [-8.45, 2.39, 20.56], [-10.14, 1.2, 20.56], [-10.14, 0.0, 22.25], [-8.45, 3.59, 22.25], [-8.45, 2.39, 23.94], [-10.14, 1.2, 23.94], [-10.16, 0.01, 25.63], [-8.46, 3.61, 25.57], [-8.41, 2.4, 27.16], [-10.08, 1.18, 27.35], [-9.55, 0.21, 29.14], [-8.45, 3.3, 28.98], [-5.07, 2.12, 7.41], [-6.76, 1.12, 6.88], [-6.76, 4.78, 8.71], [-5.07, 3.61, 8.73], [-5.07, 2.38, 10.43], [-6.76, 1.19, 10.41], [-6.76, 0.0, 12.1], [-5.07, 3.59, 12.1], [-5.07, 2.39, 13.79], [-6.76, 1.2, 13.79], [-6.76, 0.0, 15.48], [-5.07, 3.59, 15.48], [-5.07, 2.39, 17.17], [-6.76, 1.2, 17.17], [-6.76, 4.78, 18.86], [-5.07, 3.59, 18.86], [-5.07, 2.39, 20.56], [-6.76, 1.2, 20.56], [-6.76, 0.0, 22.25], [-5.07, 3.59, 22.25], [-5.07, 2.39, 23.94], [-6.76, 1.2, 23.94], [-6.77, 4.76, 25.57], [-5.07, 3.63, 25.54], [-5.09, 2.39, 27.08], [-6.76, 1.21, 27.19], [-6.75, 0.73, 29.18], [-5.11, 3.18, 28.92], [-1.69, 2.12, 7.41], [-3.38, 1.12, 6.88], [-3.38, 4.78, 8.71], [-1.69, 3.61, 8.73], [-1.69, 2.38, 10.43], [-3.38, 1.19, 10.41], [-3.38, 0.0, 12.1], [-1.69, 3.59, 12.1], [-1.69, 2.39, 13.79], [-3.38, 1.2, 13.79], [-3.38, 0.0, 15.48], [-1.69, 3.59, 15.48], [-1.69, 2.39, 17.17], [-3.38, 1.2, 17.17], [-3.38, 4.78, 18.86], [-1.69, 3.59, 18.86], [-1.69, 2.39, 20.56], [-3.38, 1.2, 20.56], [-3.38, 0.0, 22.25], [-1.69, 3.59, 22.25], [-1.69, 2.39, 23.94], [-3.38, 1.2, 23.94], [-3.37, 4.75, 25.61], [-1.67, 3.55, 25.63], [-1.73, 2.31, 27.31], [-3.45, 1.18, 27.29], [-4.04, 0.57, 29.19], [-1.91, 3.76, 28.74], [-11.83, 2.12, 7.41], [-0.0, 1.12, 6.88], [-0.0, 4.78, 8.71], [-11.83, 3.61, 8.73], [-11.83, 2.38, 10.43], [-13.52, 1.19, 10.41], [0.0, 0.0, 12.1], [-11.83, 3.59, 12.1], [-11.83, 2.39, 13.79], [0.0, 1.2, 13.79], [0.0, 0.0, 15.48], [-11.83, 3.59, 15.48], [-11.83, 2.39, 17.17], [0.0, 1.2, 17.17], [0.0, 4.78, 18.86], [-11.83, 3.59, 18.86], [-11.83, 2.39, 20.56], [0.0, 1.2, 20.56], [0.0, 0.0, 22.25], [-11.83, 3.59, 22.25], [-11.83, 2.39, 23.94], [0.0, 1.2, 23.94], [-13.51, -0.01, 25.73], [-11.83, 3.57, 25.7], [-11.81, 2.37, 27.44], [0.0, 1.16, 27.57], [0.42, 0.37, 29.69], [-11.98, 3.36, 29.38], [-13.53, 0.63, 43.55], [-11.79, 3.02, 43.55], [-9.06, 3.94, 43.5], [-2.73, 1.55, 43.51], [-7.48, 2.53, 43.46], [-4.3, 0.12, 43.47], [-0.47, 2.72, 43.33], [-11.31, 0.33, 43.33], [-2.21, 3.95, 42.83], [-9.58, 1.57, 42.83], [-6.77, 0.71, 42.8], [-5.04, 3.11, 42.8], [-1.22, 1.42, 41.43], [-10.57, 3.81, 41.42], [-7.45, 3.06, 41.46], [-4.35, 0.67, 41.46], [-12.09, 1.42, 41.52], [-13.22, 3.81, 41.52], [-8.5, 0.12, 41.55], [-3.29, 2.5, 41.55], [-6.72, 0.64, 40.17], [-5.07, 3.03, 40.18], [-2.21, 3.8, 40.18], [-9.59, 1.41, 40.17], [-0.41, 2.6, 39.89], [-11.38, 0.21, 39.89], [-7.16, 2.6, 39.41], [-4.64, 0.21, 39.41], [-8.96, 3.82, 39.22], [-2.83, 1.43, 39.23], [-13.46, 0.57, 39.2], [-11.86, 2.97, 39.2], [-8.12, 1.45, 37.88], [-3.65, 3.84, 37.88], [-0.78, 3.03, 37.88], [-11.03, 0.66, 37.88], [-5.37, 1.47, 37.88], [-6.43, 3.87, 37.88], [-1.72, 0.17, 37.88], [-10.06, 2.55, 37.87], [-13.48, 0.61, 36.54], [-11.84, 3.01, 36.54], [-8.96, 3.82, 36.53], [-2.83, 1.44, 36.53], [-7.15, 2.6, 36.32], [-4.63, 0.2, 36.31], [-0.39, 2.6, 35.81], [-11.4, 0.2, 35.81], [-2.21, 3.81, 35.59], [-9.6, 1.44, 35.59], [-6.72, 0.61, 35.58], [-5.08, 3.02, 35.58], [-1.35, 1.43, 34.26], [-10.46, 3.81, 34.27], [-7.47, 2.97, 34.24], [-4.3, 0.61, 34.26], [-12.12, 1.46, 34.24], [-13.21, 3.86, 34.25], [-8.47, 0.07, 34.31], [-3.32, 2.5, 34.27], [-6.69, 0.58, 32.93], [-5.07, 3.02, 32.93], [-2.19, 3.79, 32.95], [-9.56, 1.39, 33.0], [-0.42, 2.55, 32.69], [-11.35, 0.2, 32.69], [-7.12, 2.54, 32.18], [-4.64, 0.23, 32.2], [-8.95, 3.81, 32.07], [-2.85, 1.46, 32.03], [-13.36, 0.72, 31.82], [-11.83, 3.04, 31.91], [-8.2, 1.45, 30.57], [-3.58, 3.92, 30.61], [-0.62, 3.24, 30.63], [-10.97, 0.61, 30.63], [-5.33, 1.44, 30.56], [-6.68, 3.9, 30.52], [-1.74, 0.08, 31.07], [-10.01, 2.39, 31.08]], "largest_force_eV_per_A": 0.092}, "notes_on_the_results": {"warnings": ["Alone, the slab of BAs has states deep in its gap, as a face that isn't fully reconstructed does. Its bare levels, the dipole and the work may therefore be far from a real surface's, and so may the line-up where the crystals hardly bond.", "The crystals have begun to react or mix, and the values include that. These atoms have lost at least half of their shortest bonds to their own crystal, and are bonded to the other: 1 B of BAs (from As to Ru) and 1 As of BAs (from B to Ru)."]}, "run_times": ["structure search with the learned potential PET-MAD and D3 (192 atoms): 981 s on 16 vCPUs (AMD EPYC).", "r²SCAN+rVV10 potentials and edges of a bulk crystal in our DFT code (2 atoms): 4 s on 16 vCPUs (AMD EPYC).", "HSE06 band edges of a bulk crystal in our DFT code (2 atoms): 8 s on 16 vCPUs (Intel Xeon).", "r²SCAN+rVV10 relaxation of a slab in our DFT code, 7 runs (80 to 192 atoms): 111 to 1,933 s each on 16 vCPUs (AMD EPYC).", "r²SCAN+rVV10 single point of a slab in our DFT code, 3 runs (192 atoms): 388 to 451 s each on 60 vCPUs (AMD EPYC).", "r²SCAN+rVV10 single point of a slab in our DFT code, 4 runs (80 to 112 atoms): 135 to 231 s each on 16 vCPUs (AMD EPYC, Intel Xeon)."]}